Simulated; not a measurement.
{"material": "C2/m Al₂O₃(100) on I4mm BaSrTi₂O₆(110) [perovskite (100)]", "family": "junctions of semiconductors and insulators", "design": {"substrate": "BaSrTi2O6", "film": "Al2O3 C2/m", "fit": 1}, "method": "One abrupt interface between two stoichiometric slabs in vacuum, at 0 K, with the film strained to the substrate. Indices are on the axes of each space group's standard setting. Each crystal was relaxed beforehand in r²SCAN+rVV10 in VASP. The learned potential PET-MAD ranked its faces and endings, and with D3 chose the arrangement, and but for magnetic metals and some other magnets set the film's thinning and inner displacements and each slab's far face, which DFT holds as they are. r²SCAN+rVV10 in our DFT code (PAW, 480 eV, dipole correction) relaxed up to 6 Å on each side of the interface, and the same atoms of each slab alone, for up to three pairs of endings. The values are those of the pair with the highest work of separation less the cost of its two cuts, which is the potential's less what the bare slabs gain in DFT. Band edges are those of the unstrained bulk crystals in HSE06, plus any spin–orbit shift from r²SCAN in VASP, lined up by the atoms' potentials in each slab's middle, and followed to the interface along any field there.", "check_against_measurements": {"summary": "The valence offsets were compared with published measurements on 103 pairs, whatever face was measured, and the conduction offsets on 40, many of them derived from measured gaps. They were 0.91 and 0.93 eV off (root mean square). Half of the valence offsets were within 0.38 eV, but 19 missed by over 1 eV, and the worst by 3.9 eV. Sorted afterwards, those with a face that is said to be made neutral by a partly filled plane, or with a warning of a field, did no better than predicting no change, and those with a gap of over 6 eV were about 1.2 eV off. The work and the dipole are unchecked. About a fifth of the library was added after this comparison: most of its magnets, ordered alloys and semimetals, every crystal of over 24 atoms, and those with Pr, Nd or a noble gas.", "properties": {"valence offset": {"bar": "missed, with a mean error in a change of 0.92 eV, against a bar of 0.35 and 1.76 for predicting no change", "least_change_taken_as_resolved": "0.95 eV"}, "conduction offset": {"bar": "missed, with a mean error in a change of 0.70 eV, against a bar of 0.35 and 1.42 for predicting no change", "least_change_taken_as_resolved": "0.95 eV"}}}, "known_limit": "Our DFT code often warns that a k-mesh, which is shifted off Γ, lacks the crystal's symmetry. For 107 bulk crystals with that warning, the HSE06 gaps were within 0.1 eV of VASP's. Its effect on the slabs is untested.", "warnings": ["BaSrTi₂O₆ is a small ordered cell, which stands for a crystal whose mixed atoms are usually disordered. Its gap and band edges may differ from a random one's by a few tenths of an eV.", "Nothing tests how far the two crystals would react in time, or whether this interface could be grown. Other faces, endings or oxygen contents can give very different values."], "substrate": {"formula": "BaSrTi2O6", "space_group": "I4mm", "lattice_lengths_A": [5.577, 5.577, 7.928], "face": "(110)", "cells_in_the_ending": 1, "outer_planes_before_relaxing": "Ti₂O₄, BaSrO₂ at 2.0 Å", "on_the_relaxed_bare_face": "each element's outermost atom lies at a depth of 0.0 Å for O, 0.1 Å for Ti, 1.8 Å for Sr and 1.9 Å for Ba", "hse06_gap_eV": 3.31, "r2scan_rvv10_gap_without_spin_orbit_coupling_eV": 2.23, "spin_orbit_coupling_included": true, "bare_ionisation_energy_eV": 7.32, "bare_electron_affinity_eV": 4.01}, "film": {"formula": "Al2O3", "space_group": "C2/m", "lattice_lengths_A": [11.754, 2.903, 5.61], "face": "(100)", "cells_in_the_ending": 1, "outer_planes_before_relaxing": "AlO₂, Al at 0.9 Å, O₂ at 2.0 Å", "on_the_relaxed_bare_face": "each element's outermost atom lies at a depth of 0.0 Å for O and 0.3 Å for Al", "note": "The lattice lengths are the unstrained crystal's, and the bare levels the strained film's.", "hse06_gap_eV": 6.64, "r2scan_rvv10_gap_without_spin_orbit_coupling_eV": 5.57, "spin_orbit_coupling_included": false, "bare_ionisation_energy_eV": 8.02, "bare_electron_affinity_eV": 1.38}, "fit": "2 cells of Al₂O₃(100) on 1 of BaSrTi₂O₆(110), with [001] along [1-11], in 31.3 Å² and 130 atoms; the film is strained by −0.3% and −3.7% in the plane and +2.0% along its normal", "values": {"valence_offset_eV": -0.05, "conduction_offset_eV": 3.29, "work_of_separation_J_per_m2": 1.9, "shortest_distance_across_A": 1.97, "interface_dipole_eV": 0.65, "alignment": "between types I and II, as the two valence edges are nearly level"}, "standard_errors": {}, "definitions": {"valence_offset_eV": "The film's valence edge less the substrate's.", "conduction_offset_eV": "The film's conduction edge less the substrate's.", "work_of_separation_J_per_m2": "The energy to part the interface into two relaxed slabs, with the film still strained.", "shortest_distance_across_A": "The shortest distance between an atom of the substrate and one of the film.", "interface_dipole_eV": "How far joining raises the film's levels against the substrate's, from where a common vacuum level puts them."}, "search": ["the learned potential PET-MAD, with D3's dispersion, relaxed 32 placings of 2 pairs of endings, and has a work of separation of 1.97 J/m² for this one", "BaSrTi₂O₆ ends, before relaxing and in one cell of its face, in Ti₂O₄, BaSrO₂ at 2.0 Å", "Al₂O₃ ends, before relaxing and in one cell of its face, in AlO₂, Al at 0.9 Å, O₂ at 2.0 Å", "BaSrTi₂O₆'s indices are on its ordered cell's axes, and its (110) is the (100) face of its parent perovskite"], "other_endings": ["in the same DFT with BaSrTi₂O₆ ending in BaSrO₂, Ti₂O₄ at 2.0 Å, which ranks 1.05 J/m² behind: valence offset −1.16 eV, conduction offset +2.18 eV, dipole +2.69 eV and work of separation 0.86 J/m², with a bare ionisation energy of 4.17 eV for BaSrTi₂O₆ and Al–O nearest across (its joined cell's furthest atom, of Al, moved 0.42 Å)"], "bonding": "shortest distance across 1.97 Å (Al–O, the film's atom first); contacts within 1.17 times their covalent radii and 0.7 Å of both atoms' shortest: Al–O 6.4 per nm² at 1.97 Å, O–Ti 6.4 per nm² at 2.05–2.06 Å", "structure": {"cell_A": [[5.592, 0.0, 0.0], [-0.029, 5.591, 0.0], [0.0, 0.0, 56.0]], "symbols": "Ba Sr O O O Ti Ti O O O Ba Sr O O O Ti Ti O O O Ba Sr O O O Ti Ti O O O Ba Sr O O O Ti Ti O O O Ba Sr O O O Ti Ti O O O O O Al Al O O Al Al O O O O Al Al O O Al Al O O O O Al Al O O Al Al O O O O Al Al O O Al Al O O O O Al Al O O Al Al O O O O Al Al O O Al Al O O O O Al Al O O Al Al O O O O Al Al O O Al Al O O", "substrate_atoms": 50, "positions_from_the_learned_potential_A": [[2.77, 2.82, 7.43], [0.0, 0.01, 7.71], [2.72, 0.03, 7.44], [5.54, 2.87, 7.44], [1.34, 4.23, 9.38], [2.79, 0.01, 9.34], [-0.01, 2.8, 9.34], [4.12, 4.24, 9.36], [1.35, 1.45, 9.36], [4.15, 1.43, 9.35], [5.57, 0.02, 11.39], [2.78, 2.81, 11.39], [5.51, 2.84, 11.37], [2.75, 0.06, 11.37], [4.13, 1.45, 13.32], [-0.01, 2.79, 13.32], [2.77, 5.59, 13.32], [1.33, 1.46, 13.32], [4.11, 4.25, 13.32], [1.32, 4.25, 13.33], [2.76, 2.82, 15.29], [5.58, 0.01, 15.29], [2.74, 0.05, 15.29], [5.53, 2.85, 15.29], [1.32, 4.25, 17.26], [2.77, 5.59, 17.27], [-0.01, 2.79, 17.27], [4.11, 4.25, 17.27], [1.33, 1.46, 17.27], [4.13, 1.45, 17.27], [5.57, 0.02, 19.24], [2.77, 2.8, 19.24], [5.52, 2.84, 19.24], [2.75, 0.06, 19.24], [4.14, 1.48, 21.17], [5.55, 2.75, 21.19], [2.74, 5.54, 21.19], [1.33, 1.49, 21.23], [4.1, 4.26, 21.17], [1.33, 4.28, 21.25], [2.76, 2.8, 23.21], [5.46, 5.57, 23.27], [2.86, 0.06, 23.18], [5.45, 2.88, 23.17], [1.29, 4.28, 24.99], [2.62, 5.53, 25.07], [0.02, 2.72, 25.06], [4.08, 4.33, 25.28], [1.3, 1.44, 24.99], [4.15, 1.52, 25.28], [4.34, 4.29, 48.57], [1.21, 4.3, 48.54], [5.59, 0.1, 48.3], [2.78, 4.3, 47.71], [2.82, 0.11, 46.65], [5.56, 0.1, 46.48], [-0.02, 4.3, 45.46], [2.73, 0.11, 44.76], [1.52, 4.29, 44.66], [4.05, 4.3, 44.55], [2.89, 0.11, 42.78], [5.42, 2.91, 42.65], [4.22, 4.3, 42.6], [1.38, 0.11, 41.82], [1.41, 4.3, 40.79], [4.09, 4.3, 40.73], [4.16, 0.1, 39.7], [1.28, 4.3, 38.92], [0.11, 0.1, 38.87], [2.64, 2.9, 38.74], [1.45, 4.3, 36.97], [3.99, 4.3, 36.83], [2.82, 0.11, 36.78], [5.53, 4.3, 36.0], [0.01, 0.11, 34.97], [2.69, 0.1, 34.92], [2.72, 4.3, 33.89], [5.48, 0.11, 33.1], [4.26, 4.3, 33.06], [1.22, 4.3, 32.92], [0.06, 0.11, 31.15], [2.59, 2.91, 31.04], [1.39, 4.3, 30.98], [4.14, 0.11, 30.18], [4.15, 4.3, 29.15], [1.29, 4.3, 29.12], [1.4, 2.91, 28.1], [4.13, 4.3, 27.25], [2.92, 2.9, 27.27], [5.48, 2.91, 27.1], [4.36, 1.5, 48.57], [1.22, 1.51, 48.54], [5.57, 2.9, 48.3], [2.8, 1.5, 47.71], [2.81, 2.9, 46.65], [5.54, 2.9, 46.48], [-0.0, 1.5, 45.46], [2.72, 2.9, 44.76], [1.54, 1.5, 44.66], [4.06, 1.5, 44.55], [2.87, 2.9, 42.78], [5.44, 0.11, 42.65], [4.23, 1.5, 42.6], [1.37, 2.9, 41.82], [1.43, 1.51, 40.79], [4.1, 1.5, 40.73], [4.15, 2.9, 39.7], [1.3, 1.51, 38.92], [0.09, 2.9, 38.87], [2.66, 0.11, 38.74], [1.46, 1.5, 36.97], [4.01, 1.51, 36.83], [2.8, 2.9, 36.78], [5.55, 1.51, 36.0], [-0.0, 2.9, 34.97], [2.68, 2.9, 34.92], [2.73, 1.5, 33.89], [5.46, 2.9, 33.1], [4.27, 1.5, 33.06], [1.23, 1.51, 32.92], [0.04, 2.9, 31.15], [2.61, 0.11, 31.04], [1.41, 1.51, 30.98], [4.12, 2.9, 30.18], [4.15, 1.51, 29.15], [1.31, 1.51, 29.12], [1.26, 0.11, 28.09], [4.12, 1.5, 27.25], [2.77, 0.11, 27.12], [5.34, 0.11, 27.25]], "relaxed_positions_A": [[2.77, 2.82, 7.43], [0.0, 0.01, 7.71], [2.72, 0.03, 7.44], [5.54, 2.87, 7.44], [1.34, 4.23, 9.38], [2.79, 0.01, 9.34], [-0.01, 2.8, 9.34], [4.12, 4.24, 9.36], [1.35, 1.45, 9.36], [4.15, 1.43, 9.35], [5.57, 0.02, 11.39], [2.78, 2.81, 11.39], [5.51, 2.84, 11.37], [2.75, 0.06, 11.37], [4.13, 1.45, 13.32], [-0.01, 2.79, 13.32], [2.77, 5.59, 13.32], [1.33, 1.46, 13.32], [4.11, 4.25, 13.32], [1.32, 4.25, 13.33], [2.76, 2.82, 15.29], [5.58, 0.01, 15.29], [2.74, 0.05, 15.29], [5.53, 2.85, 15.29], [1.32, 4.25, 17.26], [2.77, 5.59, 17.27], [-0.01, 2.79, 17.27], [4.11, 4.25, 17.27], [1.33, 1.46, 17.27], [4.13, 1.45, 17.27], [5.57, 0.02, 19.24], [2.77, 2.8, 19.24], [5.52, 2.84, 19.24], [2.75, 0.06, 19.24], [4.14, 1.48, 21.17], [5.54, 2.75, 21.2], [2.74, 5.54, 21.19], [1.33, 1.48, 21.23], [4.1, 4.26, 21.17], [1.33, 4.28, 21.25], [2.76, 2.8, 23.21], [5.46, 5.56, 23.27], [2.87, 0.06, 23.18], [5.44, 2.87, 23.17], [1.29, 4.28, 24.99], [2.62, 5.53, 25.07], [0.02, 2.72, 25.07], [4.08, 4.33, 25.28], [1.3, 1.44, 24.98], [4.15, 1.52, 25.29], [4.34, 4.29, 48.59], [1.21, 4.3, 48.56], [5.59, 0.1, 48.32], [2.78, 4.3, 47.73], [2.82, 0.11, 46.67], [5.56, 0.1, 46.5], [-0.02, 4.3, 45.48], [2.73, 0.1, 44.78], [1.52, 4.29, 44.68], [4.05, 4.3, 44.57], [2.89, 0.1, 42.8], [5.42, 2.91, 42.67], [4.22, 4.3, 42.62], [1.38, 0.11, 41.84], [1.41, 4.3, 40.81], [4.09, 4.3, 40.75], [4.16, 0.1, 39.72], [1.28, 4.3, 38.94], [0.11, 0.1, 38.9], [2.64, 2.9, 38.76], [1.45, 4.3, 36.99], [3.99, 4.3, 36.85], [2.82, 0.11, 36.8], [5.53, 4.3, 36.02], [0.01, 0.11, 34.99], [2.69, 0.1, 34.94], [2.72, 4.3, 33.91], [5.48, 0.11, 33.12], [4.26, 4.3, 33.08], [1.22, 4.3, 32.94], [0.06, 0.1, 31.16], [2.59, 2.91, 31.04], [1.39, 4.3, 30.99], [4.14, 0.11, 30.19], [4.15, 4.3, 29.15], [1.29, 4.3, 29.12], [1.4, 2.91, 28.11], [4.13, 4.3, 27.25], [2.92, 2.9, 27.27], [5.49, 2.91, 27.11], [4.36, 1.5, 48.59], [1.22, 1.5, 48.56], [5.57, 2.9, 48.32], [2.8, 1.5, 47.73], [2.81, 2.9, 46.67], [5.54, 2.9, 46.5], [-0.0, 1.5, 45.48], [2.72, 2.9, 44.78], [1.54, 1.5, 44.68], [4.06, 1.5, 44.57], [2.87, 2.9, 42.8], [5.44, 0.11, 42.67], [4.23, 1.5, 42.62], [1.37, 2.9, 41.84], [1.42, 1.51, 40.81], [4.1, 1.5, 40.75], [4.15, 2.9, 39.72], [1.3, 1.5, 38.94], [0.09, 2.9, 38.9], [2.66, 0.11, 38.76], [1.46, 1.5, 36.99], [4.01, 1.51, 36.85], [2.8, 2.9, 36.8], [5.55, 1.51, 36.02], [-0.0, 2.9, 34.99], [2.67, 2.9, 34.94], [2.73, 1.5, 33.91], [5.46, 2.9, 33.12], [4.27, 1.5, 33.08], [1.23, 1.51, 32.94], [0.04, 2.9, 31.16], [2.61, 0.11, 31.04], [1.4, 1.5, 30.99], [4.12, 2.9, 30.19], [4.15, 1.51, 29.16], [1.31, 1.51, 29.12], [1.26, 0.11, 28.1], [4.12, 1.5, 27.26], [2.77, 0.1, 27.12], [5.34, 0.11, 27.25]], "largest_force_eV_per_A": 0.021}, "run_times": ["structure search with the learned potential PET-MAD and D3 (130 atoms): 422 s on 16 vCPUs (Intel Xeon).", "r²SCAN+rVV10 potentials and edges of a bulk crystal in our DFT code, 2 runs (10 atoms): 5 to 10 s each on 16 vCPUs (AMD EPYC, Intel Xeon).", "HSE06 band edges of a bulk crystal in our DFT code, 2 runs (10 atoms): 11 to 27 s each on 16 vCPUs (AMD EPYC, Intel Xeon).", "r²SCAN+rVV10 relaxation of a slab in our DFT code, 5 runs (50 to 130 atoms): 57 to 449 s each on 16 vCPUs (Intel Xeon).", "r²SCAN+rVV10 single point of a slab in our DFT code, 5 runs (50 to 130 atoms): 18 to 74 s each on 16 vCPUs (AMD EPYC)."]}